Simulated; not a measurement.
{"series": "Single impacts of He on bare W(100), along the normal, aimed at point 20 of an evenly scattered sequence", "what_changes": "the impact's energy", "about": "These values are gathered from the members' own records, and the series may have further members that aren't given here. A pair of members is compared in the methods that have both. The methods disagree on it if two put it in opposite orders, each by more than any stated margin, and it's otherwise too close to tell if one is within that margin. Signs are counted likewise. A percentage is null where the mean size is within the margin. Agreement between methods doesn't show that they're right.", "quantities": [{"quantity": "the share of its energy that the projectile takes away, in %", "methods_and_checks": ["Each value is from one trajectory of a neutral atom into a slab at rest, by Born–Oppenheimer dynamics in VASP in the functional that is named. In r²SCAN this method passed our check against measured scattering and trapping of noble gases on Pt and W, which doesn't test damage or sputtering. The periodic cells are small, which can change what leaves and the damage. Such cells were tested against much larger ones with Ar, on a learned potential. Where either cell lost an atom off its top, both lost as many in about 70%. The counts of broken bonds differed by 28% of their mean. Bonds are judged by distance."], "members": [{"member": "8 eV", "note": "In r²SCAN: The He is reflected, and keeps 7.28 eV (90.9% of its energy). Nothing else leaves within 114 fs. No bond is left broken or new.", "r²SCAN": 90.9}, {"member": "15 eV", "note": "In r²SCAN: The He is reflected, and keeps 13.26 eV (88.4% of its energy). Nothing else leaves within 101 fs. No bond is left broken or new.", "r²SCAN": 88.4}, {"member": "25 eV", "note": "In r²SCAN: The He is reflected, and keeps 22.16 eV (88.6% of its energy). Nothing else leaves within 104 fs. No bond is left broken or new.", "r²SCAN": 88.6}]}, {"quantity": "the projectile's greatest depth beneath the host's highest atom, in Å", "methods_and_checks": ["Each value is from one trajectory of a neutral atom into a slab at rest, by Born–Oppenheimer dynamics in VASP in the functional that is named. In r²SCAN this method passed our check against measured scattering and trapping of noble gases on Pt and W, which doesn't test damage or sputtering."], "members": [{"member": "8 eV", "r²SCAN": 0.18}, {"member": "15 eV", "r²SCAN": 0.47}, {"member": "25 eV", "r²SCAN": 0.66}]}, {"quantity": "the greatest kinetic energy of any of the slab's atoms, in eV", "methods_and_checks": ["Each value is from one trajectory of a neutral atom into a slab at rest, by Born–Oppenheimer dynamics in VASP in the functional that is named. In r²SCAN this method passed our check against measured scattering and trapping of noble gases on Pt and W, which doesn't test damage or sputtering."], "members": [{"member": "8 eV", "r²SCAN": 0.37}, {"member": "15 eV", "r²SCAN": 0.99}, {"member": "25 eV", "r²SCAN": 1.53}]}, {"quantity": "the potential energy at the step with the greatest force on the projectile, in eV", "methods_and_checks": ["Single points in VASP on structures from one r²SCAN trajectory for each member, counted from the slab at rest and the projectile far away. All the methods share those structures, and what an impact leaves is partly chance, so their agreement doesn't make a jump between members a trend. No such energy has been checked against a measurement."], "members": [{"member": "8 eV", "r²SCAN": 7.5, "r²SCAN+rVV10": 7.43, "PBEsol": 7.09, "RPBE": 7.93}, {"member": "15 eV", "r²SCAN": 14.11, "r²SCAN+rVV10": 14.06, "PBEsol": 13.59, "RPBE": 14.57}, {"member": "25 eV", "r²SCAN": 21.67, "r²SCAN+rVV10": 21.61, "PBEsol": 21.08, "RPBE": 22.14}], "agreement": {"margin": 0.2, "all methods": {"on_each_member's_sign": {"agree": 3, "disagree": 0}, "on_each_pair's_order": {"agree": 3, "disagree": 0}}, "r²SCAN+rVV10 against r²SCAN": {"on_each_member's_sign": {"agree": 3, "disagree": 0}, "on_each_pair's_order": {"agree": 3, "disagree": 0}, "mean_difference": -0.06, "mean_absolute_difference_as_percent_of_the_mean_size": 0.4, "mean_absolute_difference_in_changes_between_members_as_percent_of_their_mean_size": 0.1}, "PBEsol against r²SCAN": {"on_each_member's_sign": {"agree": 3, "disagree": 0}, "on_each_pair's_order": {"agree": 3, "disagree": 0}, "mean_difference": -0.507, "mean_absolute_difference_as_percent_of_the_mean_size": 3.5, "mean_absolute_difference_in_changes_between_members_as_percent_of_their_mean_size": 1.3}, "RPBE against r²SCAN": {"on_each_member's_sign": {"agree": 3, "disagree": 0}, "on_each_pair's_order": {"agree": 3, "disagree": 0}, "mean_difference": 0.453, "mean_absolute_difference_as_percent_of_the_mean_size": 3.1, "mean_absolute_difference_in_changes_between_members_as_percent_of_their_mean_size": 0.3}}}]}